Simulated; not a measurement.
{"material": "P-4m2 InGaAs₂(100) [zincblende (110)] on F-43m CdS(110)", "family": "junctions of semiconductors and insulators", "design": {"substrate": "CdS F-43m", "film": "InGaAs2", "fit": 1}, "method": "One abrupt interface between two stoichiometric slabs in vacuum, at 0 K, with the film strained to the substrate. Indices are on the axes of each space group's standard setting. Each crystal was relaxed beforehand in r²SCAN+rVV10 in VASP. The learned potential PET-MAD ranked its faces and endings, and with D3 chose the arrangement, and but for magnetic metals and some other magnets set the film's thinning and inner displacements and each slab's far face, which DFT holds as they are. r²SCAN+rVV10 in our DFT code (PAW, 480 eV, dipole correction) relaxed up to 6 Å on each side of the interface, and the same atoms of each slab alone, for up to three pairs of endings. The values are those of the pair with the highest work of separation less the cost of its two cuts, which is the potential's less what the bare slabs gain in DFT. Band edges are those of the unstrained bulk crystals in HSE06, plus any spin–orbit shift from r²SCAN in VASP, lined up by the atoms' potentials in each slab's middle, and followed to the interface along any field there.", "check_against_measurements": {"summary": "The valence offsets were compared with published measurements on 103 pairs, whatever face was measured, and the conduction offsets on 40, many of them derived from measured gaps. They were 0.91 and 0.93 eV off (root mean square). Half of the valence offsets were within 0.38 eV, but 19 missed by over 1 eV, and the worst by 3.9 eV. Sorted afterwards, those with a face that is said to be made neutral by a partly filled plane, or with a warning of a field, did no better than predicting no change, and those with a gap of over 6 eV were about 1.2 eV off. The work and the dipole are unchecked. About a fifth of the library was added after this comparison: most of its magnets, ordered alloys and semimetals, every crystal of over 24 atoms, and those with Pr, Nd or a noble gas.", "properties": {"valence offset": {"bar": "missed, with a mean error in a change of 0.92 eV, against a bar of 0.35 and 1.76 for predicting no change", "least_change_taken_as_resolved": "0.95 eV"}, "conduction offset": {"bar": "missed, with a mean error in a change of 0.70 eV, against a bar of 0.35 and 1.42 for predicting no change", "least_change_taken_as_resolved": "0.95 eV"}}}, "known_limit": "Our DFT code often warns that a k-mesh, which is shifted off Γ, lacks the crystal's symmetry. For 107 bulk crystals with that warning, the HSE06 gaps were within 0.1 eV of VASP's. Its effect on the slabs is untested.", "warnings": ["Under this face, InGaAs₂'s ordered cell has planes with unlike shares of In and Ga, where a random alloy's are alike. So its bare levels and the values belong to this ordering and ending, and needn't be the alloy's.", "InGaAs₂ is a small ordered cell, which stands for a crystal whose mixed atoms are usually disordered. Its gap and band edges may differ from a random one's by a few tenths of an eV.", "Nothing tests how far the two crystals would react in time, or whether this interface could be grown. Other faces, endings or oxygen contents can give very different values."], "substrate": {"formula": "CdS", "space_group": "F-43m", "lattice_lengths_A": [5.862, 5.862, 5.862], "face": "(110)", "cells_in_the_ending": 1, "outer_planes_before_relaxing": "CdS, CdS at 2.1 Å", "on_the_relaxed_bare_face": "each element's outermost atom lies at a depth of 0.0 Å for S and 0.7 Å for Cd", "hse06_gap_eV": 2.11, "r2scan_rvv10_gap_without_spin_orbit_coupling_eV": 1.5, "spin_orbit_coupling_included": true, "bare_ionisation_energy_eV": 6.7, "bare_electron_affinity_eV": 4.59}, "film": {"formula": "InGaAs2", "space_group": "P-4m2", "lattice_lengths_A": [4.129, 4.129, 5.929], "face": "(100)", "cells_in_the_ending": 1, "outer_planes_before_relaxing": "InAs, GaAs at 2.1 Å", "on_the_relaxed_bare_face": "each element's outermost atom lies at a depth of 0.0 Å for As, 0.6 Å for In and 2.2 Å for Ga", "note": "The lattice lengths are the unstrained crystal's, and the bare levels the strained film's.", "hse06_gap_eV": 0.56, "r2scan_rvv10_gap_without_spin_orbit_coupling_eV": 0.33, "spin_orbit_coupling_included": true, "bare_ionisation_energy_eV": 4.92, "bare_electron_affinity_eV": 4.36}, "fit": "1 cell of InGaAs₂(100) on 1 of CdS(110), with [010] along [1-10], in 24.3 Å² and 46 atoms; the film is strained by +0.4% and −1.1% in the plane and +0.5% along its normal", "values": {"valence_offset_eV": 1.44, "conduction_offset_eV": -0.11, "work_of_separation_J_per_m2": 1.31, "shortest_distance_across_A": 2.54, "interface_dipole_eV": -0.33, "alignment": "between types I and II, as the two conduction edges are nearly level"}, "standard_errors": {"valence_offset_eV": 0.03, "conduction_offset_eV": 0.03, "interface_dipole_eV": 0.16, "shortest_distance_across_A": 0.09}, "definitions": {"valence_offset_eV": "The film's valence edge less the substrate's.", "conduction_offset_eV": "The film's conduction edge less the substrate's.", "work_of_separation_J_per_m2": "The energy to part the interface into two relaxed slabs, with the film still strained.", "shortest_distance_across_A": "The shortest distance between an atom of the substrate and one of the film.", "interface_dipole_eV": "How far joining raises the film's levels against the substrate's, from where a common vacuum level puts them.", "standard_errors": "Rough allowances for tied endings, a field in a slab, charge in r²SCAN's bands or a semimetal's gap on the k-mesh. They aren't statistical, and leave out the method's own error."}, "search": ["the learned potential PET-MAD, with D3's dispersion, relaxed 32 placings of 2 pairs of endings, and has a work of separation of 1.27 J/m² for this one", "CdS ends, before relaxing and in one cell of its face, in CdS, CdS at 2.1 Å", "InGaAs₂ ends, before relaxing and in one cell of its face, in InAs, GaAs at 2.1 Å", "InGaAs₂'s indices are on its ordered cell's axes, and its (100) is the (110) face of its parent zincblende"], "other_endings": ["in the same DFT with InGaAs₂ ending in GaAs, InAs at 2.1 Å, which ranks 0.01 J/m² behind: valence offset +1.49 eV, conduction offset −0.06 eV, dipole −0.02 eV and work of separation 1.30 J/m², with a bare ionisation energy of 5.18 eV for InGaAs₂ and Ga–S nearest across (its joined cell's furthest atom, of Ga, moved 0.10 Å)", "another pair of endings ties with the first, in this ranking or in the potential's alone, so its values could have come first"], "bonding": "shortest distance across 2.54 Å (In–S, the film's atom first); contacts within 1.17 times their covalent radii and 0.7 Å of both atoms' shortest: In–S 4.1 per nm² at 2.54 Å, As–Cd 4.1 per nm² at 2.60 Å", "structure": {"cell_A": [[4.145, 0.0, 0.0], [0.0, 5.862, 0.0], [0.0, 0.0, 60.48]], "symbols": "Cd S Cd S Cd S Cd S Cd S Cd S Cd S Cd S Cd S Cd S Cd S Ga As In As Ga As In As Ga As In As Ga As In As Ga As In As Ga As In As", "substrate_atoms": 22, "positions_from_the_learned_potential_A": [[0.01, 0.44, 7.85], [2.08, 1.59, 7.2], [2.08, 2.96, 9.3], [0.01, 4.42, 9.47], [0.0, 0.05, 11.54], [2.08, 1.51, 11.44], [2.07, 2.93, 13.55], [0.0, 4.4, 13.55], [0.0, 0.0, 15.62], [2.07, 1.47, 15.62], [2.07, 2.93, 17.69], [0.0, 4.4, 17.69], [0.0, 0.0, 19.76], [2.07, 1.47, 19.76], [2.07, 2.93, 21.84], [0.0, 4.4, 21.84], [4.14, 0.01, 23.89], [2.07, 1.46, 23.9], [2.07, 2.96, 25.94], [4.14, 4.4, 25.96], [4.14, 5.76, 28.11], [2.07, 1.41, 27.99], [4.13, 0.07, 52.5], [2.06, 1.16, 53.28], [2.07, 2.58, 51.03], [4.14, 4.17, 50.83], [4.14, 5.56, 48.78], [2.07, 1.06, 48.85], [2.06, 2.61, 46.74], [4.14, 4.19, 46.74], [4.14, 5.54, 44.66], [2.07, 1.03, 44.66], [2.06, 2.61, 42.59], [4.14, 4.19, 42.59], [4.14, 5.54, 40.51], [2.07, 1.03, 40.51], [2.06, 2.61, 38.44], [4.14, 4.19, 38.44], [4.14, 5.54, 36.36], [2.07, 1.03, 36.36], [2.06, 2.6, 34.27], [4.14, 4.18, 34.32], [4.14, 5.52, 32.26], [2.07, 1.01, 32.18], [2.07, 2.69, 30.17], [4.14, 4.23, 30.19]], "relaxed_positions_A": [[0.01, 0.44, 7.85], [2.08, 1.59, 7.2], [2.08, 2.96, 9.3], [0.01, 4.42, 9.47], [0.0, 0.05, 11.54], [2.08, 1.51, 11.44], [2.07, 2.93, 13.55], [0.0, 4.4, 13.55], [0.0, 0.0, 15.62], [2.07, 1.47, 15.62], [2.07, 2.93, 17.69], [0.0, 4.4, 17.69], [0.0, 0.0, 19.76], [2.07, 1.47, 19.76], [2.07, 2.93, 21.84], [0.0, 4.4, 21.84], [4.14, 0.01, 23.9], [2.07, 1.46, 23.9], [2.07, 2.95, 25.95], [4.14, 4.4, 25.96], [4.14, 5.77, 28.1], [2.07, 1.41, 27.98], [4.14, 0.07, 52.51], [2.07, 1.16, 53.28], [2.07, 2.58, 51.04], [4.14, 4.17, 50.83], [4.14, 5.56, 48.79], [2.07, 1.06, 48.86], [2.07, 2.61, 46.74], [4.14, 4.19, 46.75], [4.14, 5.54, 44.67], [2.07, 1.03, 44.67], [2.07, 2.61, 42.59], [4.14, 4.19, 42.6], [4.14, 5.54, 40.52], [2.07, 1.03, 40.52], [2.07, 2.61, 38.44], [4.14, 4.19, 38.45], [4.14, 5.54, 36.37], [2.07, 1.03, 36.37], [2.07, 2.6, 34.27], [4.14, 4.18, 34.32], [4.14, 5.52, 32.26], [2.07, 1.01, 32.19], [2.07, 2.68, 30.18], [4.14, 4.23, 30.19]], "largest_force_eV_per_A": 0.017}, "run_times": ["structure search with the learned potential PET-MAD and D3 (46 atoms): 101 s on 16 vCPUs (AMD EPYC).", "r²SCAN+rVV10 potentials and edges of a bulk crystal in our DFT code, 2 runs (2 to 4 atoms): 6 to 13 s each on 16 vCPUs (AMD EPYC, Intel Xeon).", "HSE06 band edges of a bulk crystal in our DFT code, 2 runs (2 to 4 atoms): 7 s each on 16 vCPUs (AMD EPYC, Intel Xeon).", "r²SCAN+rVV10 relaxation of a slab in our DFT code, 5 runs (22 to 46 atoms): 25 to 159 s each on 16 vCPUs (Intel Xeon).", "r²SCAN+rVV10 single point of a slab in our DFT code, 5 runs (22 to 46 atoms): 13 to 80 s each on 16 vCPUs (AMD EPYC, Intel Xeon)."]}